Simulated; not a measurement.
{"property": "nucleation of a metal on a surface: a small cluster, flat against heaped", "metal": "Al", "atoms": 6, "substrate": "Ir(111)", "series": ["Al clusters on Ir(111), by the number of atoms", "Clusters of 6 atoms on Ir(111), by the metal", "Clusters of 6 Al atoms, by the substrate"], "slab": "The slab was cut from the bulk crystal, and its lowest 32 atoms are held. Its cell has 64 atoms.", "method": "Plane-wave PAW DFT, with a dipole correction, a 3×3 k-mesh and 0.15 eV of Gaussian smearing, from which the energies are extrapolated to none. r²SCAN+rVV10 (cutoff 570 eV) chose the structures. RPBE (420 eV) and PBEsol (420 eV) relaxed those again wherever they give a value, with no wider search. Each of these has its own lattice constant. In the DFT code each final energy had a search for lower electronic states with collinear spins, which doesn't try every magnetic order. There is no spin–orbit, zero-point or thermal term, and no vibrations were calculated. The free atom is in each method's lowest state, which needn't be the real atom's.", "search": "The learned potentials PET-MAD-S v1.6.0 and PET-OMat-S v1.0.0 (with D3) relaxed 200 random, grown and altered starts, and any that split or came within 4.3 Å of its periodic image was dropped. r²SCAN+rVV10 at 450 eV on a 2×2 k-mesh shifted off Γ began to relax 15 of their low structures, and went on with 3, of which 2 had the full settings. A potential also chose some of the relaxations' steps, but every structure here ends on DFT's own forces (at most 0.06 eV/Å, or 0.08 in the other relaxed methods).", "definitions": "A cluster is heaped if an atom sits on top of others, or stands over 1.2 Å above one and clearly further from the slab, so an upright one counts. Any other is called flat, and can be tilted, puckered or even three-dimensional. Either may be a saddle. One under which a bond of the slab has parted counts apart, as reacted. Reactions, alloying and defects weren't searched for. But for their difference, the energies are of the lower of flat and heaped, and a positive binding is a gain.", "known_errors": "This method missed our own marks against measurements. In r²SCAN+rVV10, dimers' binding on metals had a median error of 47% (0.09 eV; always guessing the measured median gives 34%), too strong in 6 of 14, with the right sign in 10 of 11 changes over 0.1 eV. Lone atoms' binding, nearly all on metals, had a median error of 26% (0.53 eV; always guessing the measured median gives 15%), too strong in 21 of 26, with the right sign in 48 of 62 changes over 0.1 eV. Whether the flat cluster of six is the lower gave the observed wetting in 50 of 59 pairs, and wrongly said 'wets' in 9 and 'does not wet' in 0, while guessing that metals alone are wetted gets 50. No nitride, silica or passivated face was among these. A search of twice the effort from another seed, on 25 random pairs of this sort, ended over 0.1 eV lower for 8 of 129 structures and as much higher for 1 (by at most 1.2 eV, or 11% of that one's binding against free atoms). It found 6 forms that the first hadn't, and missed 3. With a denser mesh (and a metal one layer thicker) or a wider sheet, the binding per atom of 12 clusters of four against free atoms moved by at most 0.09 eV (2%). Heaped less flat moved by at most 0.11 eV (10% of its mean size), but for one case whose new search missed the lowest heap, by 2.0 eV.", "doubts": ["Some of these results are doubtful; see the notes after them."], "energies_eV": {"heaped less flat, for the whole cluster (positive if flat is lower)": {"r²SCAN+rVV10": 2.03, "RPBE": 1.61, "PBEsol": 1.89}, "binding per atom, against lone adatoms": {"r²SCAN+rVV10": 0.23, "RPBE": 0.23, "PBEsol": 0.23}, "binding of the last atom, against a lone adatom": {"r²SCAN+rVV10": 0.53, "RPBE": 0.49, "PBEsol": 0.5}, "energy per atom over the bulk metal": {"r²SCAN+rVV10": -1.26, "RPBE": -1.01, "PBEsol": -1.13}, "binding per atom, against free atoms": {"r²SCAN+rVV10": 4.99, "RPBE": 4.17, "PBEsol": 4.94}, "binding against two clusters, of 4 and 2 atoms": {"r²SCAN+rVV10": 0.7, "RPBE": 0.66, "PBEsol": 0.71}, "binding against two clusters, of 3 and 3 atoms": {"r²SCAN+rVV10": 0.36, "RPBE": 0.35, "PBEsol": 0.38}}, "agreement_on_the_sign": {"heaped less flat, for the whole cluster (positive if flat is lower)": "all 3 methods agree", "binding per atom, against lone adatoms": "all 3 methods agree"}, "structures_in_r²SCAN+rVV10": {"surface_cell_ang": [[10.84, 0.0], [5.42, 9.39]], "flat": {"shape": "planar", "raised_atoms": 0, "distances_between_neighbours_ang": [2.75, 2.75, 2.75, 2.75, 2.75, 2.75, 2.85, 2.85, 2.85], "each_atom's_nearest_in_the_slab_ang": ["Ir 2.45, Ir 2.51, Ir 2.51", "Ir 2.51, Ir 2.51, Ir 2.59", "Ir 2.51, Ir 2.51, Ir 2.59", "Ir 2.45, Ir 2.51, Ir 2.51", "Ir 2.45, Ir 2.51, Ir 2.51", "Ir 2.51, Ir 2.51, Ir 2.59"], "heights_over_the_clean_slab's_highest_atom_but_H_ang": [1.98, 2.04, 2.04, 1.98, 1.98, 2.04], "largest_move_of_a_slab_atom_but_H_ang": 0.09, "bader_charge_e": 8.13, "atoms'_Hirshfeld_moments_muB": [0.0, 0.0, 0.0, 0.0, 0.0, 0.0], "moment_of_the_cell_muB": 0.0, "work_function_eV": 4.4, "binding_within_the_cluster_lifted_off_and_frozen_eV": 10.85, "binding_of_that_frozen_cluster_to_the_slab_eV": 19.11, "distance_to_its_periodic_image_ang": 5.4, "atoms_from_its_middle_ang": ["Al -2.75 1.59 -0.03", "Al 0.00 1.65 0.03", "Al 1.43 -0.82 0.03", "Al 0.00 -3.17 -0.03", "Al 2.75 1.59 -0.03", "Al -1.43 -0.82 0.03"], "nearest_slab_atoms_ang": ["Ir -4.10 2.37 -1.92", "Ir 0.00 -4.73 -1.92", "Ir 4.10 2.37 -1.93", "Ir -2.76 -0.04 -1.94", "Ir -1.35 2.41 -1.94", "Ir 2.76 -0.04 -1.94", "Ir -1.41 -2.37 -1.94", "Ir 1.35 2.41 -1.94", "Ir 1.41 -2.37 -1.94", "Ir 0.00 0.00 -1.96"]}, "heaped": {"shape": "three-dimensional", "raised_atoms": 1, "distances_between_neighbours_ang": [2.55, 2.58, 2.59, 2.78, 2.78, 2.85, 2.85, 3.14, 3.34, 3.36], "each_atom's_nearest_in_the_slab_ang": ["Ir 2.42, Ir 2.48, Ir 2.62", "Ir 2.44, Ir 2.44, Ir 2.67", "Ir 3.56", "Ir 2.45, Ir 2.47, Ir 2.50", "Ir 2.45, Ir 2.47, Ir 2.50", "Ir 2.42, Ir 2.48, Ir 2.61"], "heights_over_the_clean_slab's_highest_atom_but_H_ang": [2.0, 2.01, 3.74, 1.94, 1.94, 2.0], "largest_move_of_a_slab_atom_but_H_ang": 0.18, "atoms'_Hirshfeld_moments_muB": [0.0, 0.0, 0.0, 0.0, 0.0, 0.0], "moment_of_the_cell_muB": 0.0, "work_function_eV": 4.28, "binding_within_the_cluster_lifted_off_and_frozen_eV": 10.81, "binding_of_that_frozen_cluster_to_the_slab_eV": 17.12, "distance_to_its_periodic_image_ang": 5.3, "atoms_from_its_middle_ang": ["Al -0.55 2.14 -0.27", "Al 1.23 -0.72 -0.26", "Al -0.39 0.24 1.47", "Al 2.28 1.85 -0.33", "Al -0.47 -2.92 -0.33", "Al -2.11 -0.59 -0.27"], "nearest_slab_atoms_ang": ["Ir -1.87 2.65 -2.24", "Ir -3.23 0.29 -2.24", "Ir 0.96 -2.13 -2.23", "Ir 2.33 0.23 -2.23", "Ir -0.44 -4.49 -2.20", "Ir 3.66 2.62 -2.20", "Ir 0.90 2.67 -2.21", "Ir -1.86 -2.12 -2.21", "Ir -0.45 0.26 -2.09"]}}, "lone_adatom": {"binding_against_the_free_atom_eV": {"r²SCAN+rVV10": 4.77, "RPBE": 3.94, "PBEsol": 4.71}, "in_r²SCAN+rVV10": {"each_atom's_nearest_in_the_slab_ang": ["Ir 2.43, Ir 2.43, Ir 2.43"], "heights_over_the_clean_slab's_highest_atom_but_H_ang": [1.83], "largest_move_of_a_slab_atom_but_H_ang": 0.1, "bader_charge_e": 1.48, "atoms'_Hirshfeld_moments_muB": [0.0], "moment_of_the_cell_muB": 0.0, "work_function_eV": 5.05}}, "free_atom's_unpaired_electrons": {"r²SCAN+rVV10": 1.0, "RPBE": 1.0, "PBEsol": 1.0}, "bulk_metal_cohesive_energy_eV": {"r²SCAN+rVV10": 3.74, "RPBE": 3.16, "PBEsol": 3.81}, "clean_slab_in_r²SCAN+rVV10": {"work_function_eV": 5.57}, "other_runs": "Those of the lone adatom, the clean slab and the other references are in this pair's record of two atoms, and each smaller cluster's in its own.", "notes_on_the_results": {"doubts": ["With 5 Al a learned potential gave a lower structure that came too near its periodic image, such as an endless chain, so a larger cell may hold a lower and longer shape."]}, "run_times": ["search for a cluster's structures on the learned potential PET-MAD-S v1.6.0 (70 atoms): 478 s on 8 vCPUs (AMD EPYC).", "search for a cluster's structures on the learned potential PET-OMat-S v1.0.0 (70 atoms): 186 s on 8 vCPUs (Intel Xeon).", "r²SCAN+rVV10 points of a first look at a cluster (first steps chosen on PET-MAD-S v1.6.0, corrected to them), in the DFT code, 6 runs (70 atoms): 96 to 186 s each on 8 vCPUs (AMD EPYC 9755, Intel Xeon).", "r²SCAN+rVV10 points of a first look at a cluster (first steps chosen on PET-OMat-S v1.0.0, corrected to them), in the DFT code, 9 runs (70 atoms): 59 to 143 s each on 8 vCPUs (AMD EPYC, AMD EPYC 9755, Intel Xeon).", "r²SCAN+rVV10 points that relax a cluster (first steps chosen on PET-OMat-S v1.0.0, corrected to them), in the DFT code (70 atoms): 265 s on 8 vCPUs (AMD EPYC 9755).", "r²SCAN+rVV10 points that relax a cluster, with the search for lower states (first steps chosen on PET-MAD-S v1.6.0, corrected to them), in the DFT code, 2 runs (70 atoms): 1,075 to 1,780 s each on 16 vCPUs (AMD EPYC 9755, Intel Xeon).", "RPBE points that relax a cluster, with the search for lower states (first steps chosen on PET-MAD-S v1.6.0, corrected to them), in the DFT code, 2 runs (70 atoms): 312 to 344 s each on 16 vCPUs (AMD EPYC, Intel Xeon).", "PBEsol points that relax a cluster, with the search for lower states (first steps chosen on PET-MAD-S v1.6.0, corrected to them), in the DFT code, 2 runs (70 atoms): 299 to 347 s each on 16 vCPUs (AMD EPYC, AMD EPYC 9755).", "r²SCAN+rVV10 single points of a cluster lifted off its slab, with the search for lower states, in the DFT code, 2 runs (6 atoms): 465 to 1,262 s each on 8 vCPUs (Intel Xeon)."]}